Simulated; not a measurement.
{"film": "amorphous In–Zn oxide (In:Zn = 1:3)", "defect": "an oxygen vacancy", "series": "Oxygen vacancies in amorphous In–Zn oxide (In:Zn = 1:3), from site to site", "method": "Plane-wave PAW DFT in our DFT code, at the one k-point (¼, ¼, ¼) and at the film's own fixed lattice. r²SCAN found the structures, with the middle of a smooth cutoff at 330 eV in the searches and then at 540 eV. HSE06, DD-PBE0 and HISS are single points at those structures, at 510 eV. DD-PBE0 has 1/ε∞ = 0.252 of exact exchange, by the film's calculated ε∞, and HISS is a double range-separated hybrid. An even number of electrons was relaxed without spin, and then tested for a lower magnetic state in r²SCAN, but in the hybrids only at saddles with a narrow gap. \"HSE06, relaxed\" is no single point, but has each structure converged again in HSE06. At each charge DFT relaxed starting structures about the site, and for a full shell that stayed there a learned potential proposed more. The lowest form at the site was taken, which needn't be the lowest in the cell. Where hops were searched, it then settled, step by step, into any lower minimum that it reaches with its electrons kept, either over less than 0.2 eV or, if that minimum is no hop away, by a way no higher than its lowest hop. Values are for the settled form unless they say otherwise. A vacancy lies at that O site of the perfect film which is left over when all O are matched to those by the least movement, so it can move while trapped electrons stay on some of the same metals. An ionised one often settles at another site, and its main level then includes that move. Annealing, which wasn't done, would let an ionised one find lower sites and the glass close up further about it, and so raise its levels. A hop moves an O or H by over 1.5 Å to another site, or changes what an H is bonded to. It keeps any trapped electrons at every minimum and saddle on its way, and in r²SCAN has a barrier back of at least 0.15 eV. Its barrier is r²SCAN's highest saddle over the start, with no zero-point energy or correction for images. Where it has several, those within 0.1 eV of that one were tested too, and some lower ones, as where its prefactor is large. Its rate adds the waiting time over any of them that lengthens the wait by a quarter or more in some method. An untested one may still be the slowest. A rate is along that one way, and counts no time in any minimum but the start. A hop's end may fall further. A single hop may be undone, so these aren't the activation energies of diffusion. Climbing-image nudged elastic bands (NEBs) ran towards the likeliest neighbouring minima. A saddle was sought at each hump, and any that converged was relaxed down both sides, until saddles, or NEBs with no hump, joined the two ends, or a few rounds had run. The lowest hops found are given, with each sort of end in turn. Rates are from harmonic transition-state theory with quantum modes and no thermal expansion, times Skodje and Truhlar's tunnelling factor for a parabolic barrier. A prefactor is one saddle's rate divided by exp(−barrier/kT), so it includes the zero-point energy, which the barrier leaves out. Every method's rate has r²SCAN's prefactor, in which any other mode within 15 cm⁻¹ of zero counts as 15. The modes are the whole cell's, at the lower cutoff. Structures and charges are r²SCAN's. In, Ga and Zn count as bonded to O within 2.65, 2.35 and 2.5 Å, and to H within 2.45, 2.2 and 2.25. A bond to O is broken or made if it passes that by 0.15 Å on both sides. Coordinates are in Å from the O, the vacant site, the H or the middle of two H.", "film's_making": "The film is modelled by 7 cubic, periodic and stoichiometric cells of 153 atoms, with no surface and no hydrogen of their own. A learned potential cooled each from a melt, at 30 K/ps from 1,900 to 700 K, at no pressure. Most compositions were cooled more slowly, but those like this one then tend to crystallise. 3 more of this film's cells were dropped for beginning to crystallise. r²SCAN relaxed the cells to zero pressure, though a cube keeps a shear stress of about 1 GPa, and aged them: it put a vacancy (neutral, and +2) or a proton at each O, or a hydride beside each metal atom, relaxed, undid that and relaxed again, and kept any form that was over 0.04 eV lower with no O–O or metal–metal bond. A wider search can still find lower ones. A sputtered or ALD film isn't made so, and its structure may differ.", "known_errors": "At 34 sites r²SCAN's search was repeated with twice the effort and another seed. Of their 50 lowest barriers, 37 stayed within 0.05 eV. The rest moved by a median of 24%, and three several-fold, mostly as the defect began in another form. At the full cutoff and with opposite finite differences, 12 hops' r²SCAN prefactors moved by 0.08 of a decade (root mean square; 20%), but the harmonic approximation itself wasn't tested. Converged again in cells eight times as large, in r²SCAN at the lower cutoff, 61 barriers moved by 0.10 eV (root mean square; 12% of their mean), and most where the defect rearranges the film widely. Nine more had saddles whose filled level lay over r²SCAN's conduction edge or within 0.3 eV of it, and at least four of those ionised. Even with their electrons kept at the defect, the nine fell by 25% on average (17% in HSE06 at those structures), and two by over 75%. At the same structures, 31 r²SCAN barriers differed in VASP by 0.05 eV (root mean square; 6%). Against the RPA at the same structures, 36 barriers of defects with H were on average 12% lower in r²SCAN, and 7 to 8% in HSE06 and DD-PBE0, while HISS's scattered by 12%. For 24 of bare vacancies, the root mean square difference was 5% in HSE06 and DD-PBE0, 10% in r²SCAN and 14% in HISS. ", "lab_check": "We found no measured barrier or rate that is known to be this defect's, so these values are unchecked. Models of films' anneals and transistors' drift that were built on like calculations have missed their tests against measurements.", "cell": {"atoms": "In18 Zn54 O81", "side_Å": 12.46, "film's_density_g/cm³": 6.03}, "site": "cell 6, site 74 (In2Zn2), an O that was chosen at random, apart from its cell's others", "charges": [{"charge": "+2", "start": {"vacant_O_site_in_the_perfect_film,_which_isn't_the_chosen_one": {"its_metals_(and_how_many_O_each_has)": "Zn at 1.96 Å (4 O), Zn at 2.00 Å (4 O), Zn at 2.01 Å (4 O), In at 2.37 Å (6 O)", "Bader_charge_e": -1.29, "electron's_potential_energy_over_the_mean_at_O_eV": -0.11}}, "search": "18 relaxations at neighbouring places, 69 NEBs and 72 saddles", "hops": [{"hop": "the vacancy moves", "saddles_on_the_way": 2, "film's_change": {"furthest_move": "O by 1.96 Å", "move_over_0.5_Å": "5 O, 2 In and 3 Zn", "bonds_broken": "2 In–O and 4 Zn–O", "bonds_made": "2 In–O and 4 Zn–O"}, "saddle": {"its_unstable_mode_moves_most": "O", "moving_O's_metals": "Zn at 1.89 Å (4 O), Zn at 2.00 Å (4 O), In at 2.32 Å (6 O)", "atoms_within_3.5_Å_of_the_moving_O_xyz": "O 0.00 0.00 0.00; Zn 0.59 -0.64 -1.68; Zn -0.33 1.96 -0.27; In 0.46 0.03 2.27; Zn -2.32 -0.74 1.07; O -0.87 2.03 1.58; Zn 2.87 0.50 0.07; O 2.47 0.40 1.88; O 1.16 -2.52 -1.47; O -1.33 -0.98 2.73; O -1.54 2.19 -1.87; Zn -2.40 0.47 -2.17; O -3.28 -0.40 -0.76; O 2.24 0.74 -2.56", "imaginary_wavenumber_cm⁻¹": 104}, "end": {"metals_about_the_emptied_site": "InZn3"}, "end_over_the_start_eV": {"r²SCAN": -0.33, "HSE06": -0.37, "DD-PBE0": -0.37, "HISS": -0.42, "HSE06, relaxed": -0.35}, "barrier_eV": {"r²SCAN": 0.35, "HSE06": 0.34, "DD-PBE0": 0.35, "HISS": 0.38, "HSE06, relaxed": 0.35}, "barrier's_range_across_methods": {"eV": 0.03, "percent_of_their_mean": 9}, "repeats": [{"method": "r²SCAN in VASP 6.6.1, with its usual PAW potentials (In_d, Ga_d, Zn, O and H), at 600 eV and at the same k-point and structures. Where a filled level lies within 0.5 eV of the conduction edge, the lower of a singlet and a triplet is taken. A charged cell's PBEsol start warns of BRMIX, as it begins from neutral atoms.", "barrier_eV": 0.35}], "zero-point_change_eV": -0.02, "rates": {"100 °C": {"prefactor_THz": 22.0, "log10_of_the_rate_per_second": {"r²SCAN": 8.6, "HSE06": 8.7, "DD-PBE0": 8.7, "HISS": 8.3, "HSE06, relaxed": 8.6}, "range_in_decades": 0.4}, "250 °C": {"prefactor_THz": 22.0, "log10_of_the_rate_per_second": {"r²SCAN": 9.9, "HSE06": 10.0, "DD-PBE0": 10.0, "HISS": 9.7, "HSE06, relaxed": 10.0}, "range_in_decades": 0.3}, "400 °C": {"prefactor_THz": 22.0, "log10_of_the_rate_per_second": {"r²SCAN": 10.7, "HSE06": 10.8, "DD-PBE0": 10.7, "HISS": 10.5, "HSE06, relaxed": 10.7}, "range_in_decades": 0.2}}}, {"hop": "the vacancy moves", "saddles_on_the_way": 4, "at_the_highest": "a rearrangement on the way", "film's_change": {"furthest_move": "O by 3.43 Å", "move_over_0.5_Å": "5 O and 2 Zn", "bonds_broken": "3 In–O and 3 Zn–O", "bonds_made": "2 In–O and 4 Zn–O"}, "saddle": {"its_unstable_mode_moves_most": "O", "moving_O's_metals": "Zn at 1.94 Å (4 O), Zn at 1.99 Å (4 O), In at 2.17 Å (6 O), Zn at 2.48 Å (4 O)", "atoms_within_3.5_Å_of_the_moving_O_xyz": "O 0.00 0.00 0.00; Zn -0.75 1.25 1.29; Zn 1.42 0.56 -1.27; In 0.04 -2.17 -0.17; Zn 1.28 -0.46 2.07; O 2.26 -1.24 -0.96; In -2.81 -0.41 0.05; O 0.25 -2.07 1.99; O -2.13 -2.35 0.20; O 0.06 0.69 3.10; O -2.64 1.10 1.43; O 0.06 2.97 1.27; O -0.02 -2.46 -2.26; O 2.29 2.32 -0.98; O -2.83 -0.08 -2.04", "imaginary_wavenumber_cm⁻¹": 101}, "end": {"metals_about_the_emptied_site": "In2Zn2"}, "end_over_the_start_eV": {"r²SCAN": -0.28, "HSE06": -0.39, "DD-PBE0": -0.39, "HISS": -0.45, "HSE06, relaxed": -0.38}, "barrier_eV": {"r²SCAN": 0.69, "HSE06": 0.59, "DD-PBE0": 0.6, "HISS": 0.58, "HSE06, relaxed": 0.6}, "barrier's_range_across_methods": {"eV": 0.11, "percent_of_their_mean": 18}, "zero-point_change_eV": -0.01, "other_saddles_that_slow_it": [{"over_r²SCAN's_highest_eV": {"r²SCAN": -0.28, "HSE06": -0.23, "DD-PBE0": -0.23, "HISS": -0.15}, "imaginary_wavenumber_cm⁻¹": 77, "zero-point_change_eV": -0.03, "prefactor_THz": {"100 °C": 48.0, "250 °C": 44.0, "400 °C": 43.0}}], "rates": {"100 °C": {"prefactor_THz": 130.0, "log10_of_the_rate_per_second": {"r²SCAN": 4.8, "HSE06": 6.1, "DD-PBE0": 6.1, "HISS": 6.3, "HSE06, relaxed": 6.0}, "range_in_decades": 1.5}, "250 °C": {"prefactor_THz": 150.0, "log10_of_the_rate_per_second": {"r²SCAN": 7.5, "HSE06": 8.5, "DD-PBE0": 8.4, "HISS": 8.6, "HSE06, relaxed": 8.4}, "range_in_decades": 1.0}, "400 °C": {"prefactor_THz": 150.0, "log10_of_the_rate_per_second": {"r²SCAN": 9.0, "HSE06": 9.7, "DD-PBE0": 9.7, "HISS": 9.8, "HSE06, relaxed": 9.7}, "range_in_decades": 0.8}}, "notes": ["Its rates count the other saddle given too, while the barrier and the prefactor beside them are those of r²SCAN's highest alone. A height over it is from single points at both saddles, as the search left them, with spin tested only at a narrow gap. Relaxed HSE06 takes HSE06's."]}, {"hop": "the vacancy moves", "saddles_on_the_way": 3, "film's_change": {"furthest_move": "O by 2.09 Å", "move_over_0.5_Å": "8 O, 4 Zn and 1 In", "bonds_broken": "3 In–O and 5 Zn–O", "bonds_made": "3 In–O and 4 Zn–O"}, "saddle": {"its_unstable_mode_moves_most": "O", "moving_O's_metals": "Zn at 1.95 Å (4 O), In at 2.03 Å (5 O), Zn at 2.07 Å (4 O)", "atoms_within_3.5_Å_of_the_moving_O_xyz": "O 0.00 0.00 0.00; Zn -1.53 -0.07 -1.21; In -0.17 -1.30 1.55; Zn 1.39 1.50 0.27; O 2.15 0.55 1.74; O -0.78 0.62 -2.86; O 1.63 2.17 -1.51; O -2.85 1.20 -0.41; Zn 1.77 -2.07 -1.53; O -2.55 -1.79 -1.08; O -1.00 -3.14 0.64; O -2.36 -1.04 2.15", "imaginary_wavenumber_cm⁻¹": 87}, "end": {"metals_about_the_emptied_site": "In2Zn2"}, "end_over_the_start_eV": {"r²SCAN": 0.67, "HSE06": 0.67, "DD-PBE0": 0.67, "HISS": 0.72, "HSE06, relaxed": 0.68}, "barrier_eV": {"r²SCAN": 0.9, "HSE06": 0.86, "DD-PBE0": 0.87, "HISS": 0.87, "HSE06, relaxed": 0.88}, "barrier's_range_across_methods": {"eV": 0.03, "percent_of_their_mean": 4}, "zero-point_change_eV": 0.01, "rates": {"100 °C": {"prefactor_THz": 2.8, "log10_of_the_rate_per_second": {"r²SCAN": 0.4, "HSE06": 0.8, "DD-PBE0": 0.8, "HISS": 0.7, "HSE06, relaxed": 0.6}, "range_in_decades": 0.4}, "250 °C": {"prefactor_THz": 3.1, "log10_of_the_rate_per_second": {"r²SCAN": 3.9, "HSE06": 4.2, "DD-PBE0": 4.2, "HISS": 4.1, "HSE06, relaxed": 4.0}, "range_in_decades": 0.3}, "400 °C": {"prefactor_THz": 3.2, "log10_of_the_rate_per_second": {"r²SCAN": 5.8, "HSE06": 6.1, "DD-PBE0": 6.0, "HISS": 6.0, "HSE06, relaxed": 5.9}, "range_in_decades": 0.2}}}]}, {"charge": "0", "start": {"vacant_O_site_in_the_perfect_film": {"its_metals_(and_how_many_O_each_has)": "Zn at 1.98 Å (4 O), Zn at 2.04 Å (4 O), In at 2.20 Å (6 O), In at 2.24 Å (5 O)", "Bader_charge_e": -1.29, "electron's_potential_energy_over_the_mean_at_O_eV": -0.16}, "trapped_electrons": {"of_the_highest_filled_level": "Zn with 3 O has 16% (and gains 0.44 e), In with 4 O has 8% (and gains 0.34 e), In with 5 O has 7% (and gains 0.25 e)", "closest_of_those_metals": "Zn–In at 2.72 Å, against 2.89 in the perfect film"}}, "search": "11 relaxations at neighbouring places, 12 NEBs and 13 saddles", "ionising": "It can give electrons to the conduction band. In r²SCAN the lowest such way found has its top 0.18 eV over the start. That is only an upper bound, and has no rate, since the band lies well over its true edge at this k-point. That way is lower than any hop that was found at this charge, so in r²SCAN it would probably ionise first.", "hops": [{"hop": "the vacancy moves", "saddles_on_the_way": 1, "film's_change": {"furthest_move": "O by 2.92 Å", "move_over_0.5_Å": "1 O and 1 In", "bonds_broken": "3 Zn–O", "bonds_made": "1 In–O and 2 Zn–O"}, "saddle": {"its_unstable_mode_moves_most": "O", "moving_O's_metals": "Zn at 2.08 Å (4 O), Zn at 2.09 Å (4 O), Zn at 2.12 Å (4 O), In at 2.23 Å (4 O)", "atoms_within_3.5_Å_of_the_moving_O_xyz": "O 0.00 0.00 0.00; Zn -0.31 -1.59 -1.30; Zn 2.04 0.43 0.18; Zn -1.20 1.33 -1.14; In -1.77 -0.58 1.23; In 1.12 -2.49 1.37; O 1.15 -2.79 -0.69; O 0.33 -0.94 -3.00; O 2.68 0.67 -1.64; O -1.07 -2.52 1.79; O 2.79 -0.95 1.45; O 0.02 2.09 -2.54; Zn 1.28 0.76 -2.99; O -1.67 0.73 2.87; Zn 0.10 0.97 3.29", "imaginary_wavenumber_cm⁻¹": 38}, "end": {"trapped_electrons": {"of_the_highest_filled_level": "Zn with 3 O has 12% (and gains 0.40 e), In with 4 O has 11% (and gains 0.58 e), Zn with 3 O has 6% (and gains 0.19 e)", "closest_of_those_metals": "Zn–In at 2.92 Å, against 3.50 in the perfect film"}, "metals_about_the_emptied_site": "InZn3"}, "end_over_the_start_eV": {"r²SCAN": 0.0, "HSE06": 0.02, "DD-PBE0": 0.01, "HISS": 0.04, "HSE06, relaxed": 0.01}, "barrier_eV": {"r²SCAN": 0.98, "HSE06": 1.19, "DD-PBE0": 1.23, "HISS": 1.58}, "barrier's_range_across_methods": {"eV": 0.6, "percent_of_their_mean": 48}, "repeats": [{"method": "r²SCAN in VASP 6.6.1, with its usual PAW potentials (In_d, Ga_d, Zn, O and H), at 600 eV and at the same k-point and structures. Where a filled level lies within 0.5 eV of the conduction edge, the lower of a singlet and a triplet is taken. A charged cell's PBEsol start warns of BRMIX, as it begins from neutral atoms.", "barrier_eV": 0.95}], "zero-point_change_eV": -0.08, "rates": {"100 °C": {"prefactor_THz": 170.0, "log10_of_the_rate_per_second": {"DD-PBE0": -2.4}}, "250 °C": {"prefactor_THz": 130.0, "log10_of_the_rate_per_second": {"DD-PBE0": 2.3}}, "400 °C": {"prefactor_THz": 120.0, "log10_of_the_rate_per_second": {"DD-PBE0": 4.9}}}, "notes": ["At the saddle, in r²SCAN, HSE06 and HISS, the highest filled level lies over the conduction edge or within 0.3 eV of it, so in a larger cell the band may take its electrons.", "At the saddle, a run in relaxed HSE06 failed."]}], "notes": ["At the start, in r²SCAN, the highest filled level lies over the conduction edge or within 0.3 eV of it, so in a larger cell the band may take its electrons."]}], "note_on_the_runs": "A run of rough relaxations has up to four, with the time of all and the steps of the longest.", "run_times": ["rough r²SCAN relaxations of a search, in our DFT code, 10 runs (152 atoms): 81 to 440 s each on 8 vCPUs (AMD EPYC).", "rough r²SCAN bands, with their saddles and descents, in our DFT code, 81 runs (152 atoms): 124 to 1,729 s each on 8 vCPUs (AMD EPYC, AMD EPYC 9755, Intel Xeon).", "r²SCAN saddle search and single point, in our DFT code, 5 runs (152 atoms): 161 to 332 s each on 8 vCPUs (AMD EPYC).", "single points in HSE06, DD-PBE0, HISS, with the search for lower states, in our DFT code, 8 runs (152 atoms): 32 to 80 s each on one H200.", "HSE06 saddle search and single point, in our DFT code, 3 runs (152 atoms): 20 to 24 s each on one H200.", "r²SCAN relaxation and single point, in our DFT code, 4 runs (152 atoms): 144 to 268 s each on 8 vCPUs (AMD EPYC).", "HSE06 relaxation and single point, in our DFT code, 4 runs (152 atoms): 17 to 18 s each on one H200.", "the whole cell's rough r²SCAN force constants, by finite differences, in our DFT code, 2 runs (152 atoms): 143 to 175 s each on one H100.", "the whole cell's rough r²SCAN force constants, by finite differences, in our DFT code, 5 runs (152 atoms): 120 to 136 s each on one H200.", "single points in r²SCAN, HSE06, DD-PBE0, HISS, with the search for lower states, in our DFT code, 2 runs (152 atoms): 38 to 54 s each on one H100."]}